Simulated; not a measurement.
{"series": "On surfaces of HfF₄, a metal atom takes 1 NH₃", "what_changes": "the face or the site", "about": "These values are gathered from the members' own records, and the series may have further members that aren't given here. A pair of members is compared in the methods that have both. The methods disagree on it if two put it in opposite orders, each by more than any stated margin, and it's otherwise too close to tell if one is within that margin. Signs are counted likewise. A percentage is null where the mean size is within the margin. Agreement between methods doesn't show that they're right.", "quantities": [{"quantity": "the energy to take up the last ligand, in eV", "methods_and_checks": ["A model of a step in thermal atomic layer etching. Materials and reagents are varied systematically, so this pair needn't be a known or workable etch. Each value is the energy of its equation's right side less the left, so a large positive one is a very unfavourable step. What isn't in square brackets is a gas. Each gas is the one written molecule, though some would condense or form dimers, as those of Al and Ga do strongly. Plane-wave PAW DFT, with no zero-point terms. Learned potentials proposed the structures, r²SCAN+rVV10 converged them, and any other method is a single point on those. RPBE has no dispersion term, so can put a state that dispersion binds, as it does a large adsorbed molecule, far too high. This sort of step hasn't been checked against measurements on surfaces. With two or more ligands on the atom, one search alone can miss a far lower form. "], "members": [{"member": "HfF₄(100)", "note": "[surface] + NH₃ → [Hf with 1 NH₃].", "r²SCAN+rVV10": -1.73, "HSE06-D3(BJ)": -1.64, "RPBE": -0.9, "ωB97M-V": -1.73}, {"member": "HfF₄(100) with one added HfF₄ unit", "note": "[surface] + NH₃ → [Hf with 1 NH₃]. It starts from a rebuilt surface, 0.09 eV below the prepared one in r²SCAN+rVV10, in which the Hf atom has 6 F as neighbours. HSE06-D3(BJ), rev-vdW-DF2 and above all RPBE put the prepared surface below the rebuilt one, which shifts their values wherever only one side is rebuilt. With 1 NH₃, 1 of the surface's own F has gone to a new site, and that state's energy includes this, on which the methods can differ much.", "r²SCAN+rVV10": -1.65, "HSE06-D3(BJ)": -1.7, "rev-vdW-DF2": -1.59, "ωB97M-V": -1.57}, {"member": "amorphous HfF₄", "note": "[surface] + NH₃ → [Hf with 1 NH₃]. Its own record lists a doubt.", "r²SCAN+rVV10": -1.75, "HSE06-D3(BJ)": -1.65, "rev-vdW-DF2": -1.54, "RPBE": -0.96, "ωB97M-V": -1.72}]}, {"quantity": "the energy for the atom to leave with its ligands, in eV", "methods_and_checks": ["A model of a step in thermal atomic layer etching. Materials and reagents are varied systematically, so this pair needn't be a known or workable etch. Each value is the energy of its equation's right side less the left, so a large positive one is a very unfavourable step. What isn't in square brackets is a gas. Each gas is the one written molecule, though some would condense or form dimers, as those of Al and Ga do strongly. Plane-wave PAW DFT, with no zero-point terms. Learned potentials proposed the structures, r²SCAN+rVV10 converged them, and any other method is a single point on those. RPBE has no dispersion term, so can put a state that dispersion binds, as it does a large adsorbed molecule, far too high. This sort of step hasn't been checked against measurements on surfaces. With two or more ligands on the atom, one search alone can miss a far lower form. "], "members": [{"member": "HfF₄(100)", "note": "[Hf with 1 NH₃] → [vacancy] + HfF₄(NH₃).", "r²SCAN+rVV10": 4.25, "HSE06-D3(BJ)": 3.81, "rev-vdW-DF2": 3.22, "RPBE": 0.96, "ωB97M-V": 4.3}, {"member": "HfF₄(100) with one added HfF₄ unit", "note": "[Hf with 1 NH₃] → [vacancy] + HfF₄(NH₃). It starts from a rebuilt surface, 0.09 eV below the prepared one in r²SCAN+rVV10, in which the Hf atom has 6 F as neighbours. HSE06-D3(BJ), rev-vdW-DF2 and above all RPBE put the prepared surface below the rebuilt one, which shifts their values wherever only one side is rebuilt. With 1 NH₃, 1 of the surface's own F has gone to a new site, and that state's energy includes this, on which the methods can differ much.", "r²SCAN+rVV10": 2.74, "HSE06-D3(BJ)": 2.24, "rev-vdW-DF2": 1.87, "RPBE": -0.14, "ωB97M-V": 2.73}, {"member": "amorphous HfF₄", "note": "[Hf with 1 NH₃] → [vacancy] + HfF₄(NH₃). Its own record lists a doubt.", "r²SCAN+rVV10": 3.62, "HSE06-D3(BJ)": 3.32, "rev-vdW-DF2": 2.78, "ωB97M-V": 3.66}]}, {"quantity": "the energy of the whole removal from this site, in eV", "methods_and_checks": ["A model of a step in thermal atomic layer etching. Materials and reagents are varied systematically, so this pair needn't be a known or workable etch. Each value is the energy of its equation's right side less the left, so a large positive one is a very unfavourable step. What isn't in square brackets is a gas. Each gas is the one written molecule, though some would condense or form dimers, as those of Al and Ga do strongly. Plane-wave PAW DFT, with no zero-point terms. Learned potentials proposed the structures, r²SCAN+rVV10 converged them, and any other method is a single point on those. RPBE has no dispersion term, so can put a state that dispersion binds, as it does a large adsorbed molecule, far too high. This sort of step hasn't been checked against measurements on surfaces. With two or more ligands on the atom, one search alone can miss a far lower form. "], "members": [{"member": "HfF₄(100)", "note": "[surface] + NH₃ → [vacancy] + HfF₄(NH₃).", "r²SCAN+rVV10": 2.52, "HSE06-D3(BJ)": 2.17, "rev-vdW-DF2": 1.7, "RPBE": 0.07, "ωB97M-V": 2.57}, {"member": "HfF₄(100) with one added HfF₄ unit", "note": "[surface] + NH₃ → [vacancy] + HfF₄(NH₃). It starts from a rebuilt surface, 0.09 eV below the prepared one in r²SCAN+rVV10, in which the Hf atom has 6 F as neighbours. HSE06-D3(BJ), rev-vdW-DF2 and above all RPBE put the prepared surface below the rebuilt one, which shifts their values wherever only one side is rebuilt.", "r²SCAN+rVV10": 1.09, "ωB97M-V": 1.16}, {"member": "amorphous HfF₄", "note": "[surface] + NH₃ → [vacancy] + HfF₄(NH₃). Its own record lists a doubt.", "r²SCAN+rVV10": 1.87, "HSE06-D3(BJ)": 1.66, "rev-vdW-DF2": 1.24, "RPBE": -0.02, "ωB97M-V": 1.94}]}]}